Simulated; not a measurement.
{"series": "The 180° wall on (21-30), an IDB* with a kink every 2½ cells, whose step moves those kinks, in bulk CuBr that is strained across its polar axis", "what_changes": "the biaxial strain", "about": "These values are gathered from the members' own records, and the series may have further members that aren't given here. A pair of members is compared in the methods that have both. The methods disagree on it if two put it in opposite orders, each by more than any stated margin, and it's otherwise too close to tell if one is within that margin. Signs are counted likewise. A percentage is null where the mean size is within the margin. Agreement between methods doesn't show that they're right.", "quantities": [{"quantity": "the wall's energy, in mJ/m²", "methods_and_checks": ["Plane-wave PAW DFT at 0 K in the DFT code. r²SCAN+rVV10, r²SCAN and PBEsol each have their own structures, and the LDA and HSE06 are single points on the first's, scaled to their own lattices. No directly measured wall energy was found to check these against."], "members": [{"member": "−3%", "note": "The values are those of the plain join, though the search found a lower structure in at least one functional.", "r²SCAN+rVV10": -2.6, "r²SCAN": 5.3, "PBEsol": -4.1, "LDA": 0.8, "HSE06": 70.6}, {"member": "0%", "note": "The values are those of the plain join, though the search found a lower structure in at least one functional.", "r²SCAN+rVV10": 10.7, "r²SCAN": 15.6, "PBEsol": 9.4, "LDA": 17.3, "HSE06": 73.4}, {"member": "+3%", "r²SCAN+rVV10": 18.0, "r²SCAN": 21.3, "PBEsol": 15.7, "LDA": 25.8, "HSE06": 73.3}], "agreement": {"margin": 2.0, "all methods": {"on_each_member's_sign": {"agree": 2, "disagree": 1}, "on_each_pair's_order": {"agree": 2, "disagree": 0, "too_close_to_tell": 1}}, "r²SCAN against r²SCAN+rVV10": {"on_each_member's_sign": {"agree": 2, "disagree": 1}, "on_each_pair's_order": {"agree": 3, "disagree": 0}, "mean_difference": 5.37, "mean_absolute_difference_as_percent_of_the_mean_size": 51.4, "mean_absolute_difference_in_changes_between_members_as_percent_of_their_mean_size": 22.3}, "PBEsol against r²SCAN+rVV10": {"on_each_member's_sign": {"agree": 3, "disagree": 0}, "on_each_pair's_order": {"agree": 3, "disagree": 0}, "mean_difference": -1.7, "mean_absolute_difference_as_percent_of_the_mean_size": 16.3, "mean_absolute_difference_in_changes_between_members_as_percent_of_their_mean_size": 4.9}, "LDA against r²SCAN+rVV10": {"on_each_member's_sign": {"agree": 2, "disagree": 0, "too_close_to_tell": 1}, "on_each_pair's_order": {"agree": 3, "disagree": 0}, "mean_difference": 5.93, "mean_absolute_difference_as_percent_of_the_mean_size": 56.9, "mean_absolute_difference_in_changes_between_members_as_percent_of_their_mean_size": 21.4}, "HSE06 against r²SCAN+rVV10": {"on_each_member's_sign": {"agree": 2, "disagree": 1}, "on_each_pair's_order": {"agree": 2, "disagree": 0, "too_close_to_tell": 1}, "mean_difference": 63.7, "mean_absolute_difference_as_percent_of_the_mean_size": 610.9, "mean_absolute_difference_in_changes_between_members_as_percent_of_their_mean_size": 86.9}}}, {"quantity": "the barrier to one step of the whole wall, in mJ/m²", "methods_and_checks": ["Plane-wave PAW DFT at 0 K in the DFT code. r²SCAN+rVV10, r²SCAN and PBEsol each have their own structures, and the LDA and HSE06 are single points on the first's, scaled to their own lattices. These barriers are for a periodic cell, and none has been checked against a measurement. In AlN eight defects' effects on one changed by 100% of their mean size, on average, in a cell of twice the area."], "members": [{"member": "−3%", "note": "The values are those of the plain join, though the search found a lower structure in at least one functional. In r²SCAN+rVV10: The band passes a form that lies at least 25 meV below both its ends (15% of its height), which the values leave out. In r²SCAN: The band passes a form that lies at least 22 meV below both its ends (13% of its height), which the values leave out. In PBEsol: The band passes a form that lies at least 35 meV below both its ends (19% of its height), which the values leave out. A barrier is its band's top over that join, and the images can step over a well. ", "r²SCAN+rVV10": 31.9, "r²SCAN": 34.9, "PBEsol": 34.5, "LDA": 43.3, "HSE06": 37.5}, {"member": "0%", "note": "The values are those of the plain join, though the search found a lower structure in at least one functional. In r²SCAN+rVV10: The band passes a form that lies at least 27 meV below both its ends (16% of its height), which the values leave out. In PBEsol: The band passes a form that lies at least 37 meV below both its ends (19% of its height), which the values leave out. A barrier is its band's top over that join, and the images can step over a well. ", "r²SCAN+rVV10": 33.1, "r²SCAN": 32.0, "PBEsol": 37.7, "LDA": 46.4, "HSE06": 28.3}, {"member": "+3%", "r²SCAN+rVV10": 28.7, "r²SCAN": 26.2, "PBEsol": 32.2, "LDA": 39.7, "HSE06": 14.9}], "agreement": {"margin": 2.0, "all methods": {"on_each_member's_sign": {"agree": 3, "disagree": 0}, "on_each_pair's_order": {"agree": 2, "disagree": 1}}, "r²SCAN against r²SCAN+rVV10": {"on_each_member's_sign": {"agree": 3, "disagree": 0}, "on_each_pair's_order": {"agree": 2, "disagree": 0, "too_close_to_tell": 1}, "mean_difference": -0.2, "mean_absolute_difference_as_percent_of_the_mean_size": 7.0, "mean_absolute_difference_in_changes_between_members_as_percent_of_their_mean_size": 125.0}, "PBEsol against r²SCAN+rVV10": {"on_each_member's_sign": {"agree": 3, "disagree": 0}, "on_each_pair's_order": {"agree": 2, "disagree": 0, "too_close_to_tell": 1}, "mean_difference": 3.57, "mean_absolute_difference_as_percent_of_the_mean_size": 11.4, "mean_absolute_difference_in_changes_between_members_as_percent_of_their_mean_size": 45.5}, "LDA against r²SCAN+rVV10": {"on_each_member's_sign": {"agree": 3, "disagree": 0}, "on_each_pair's_order": {"agree": 2, "disagree": 0, "too_close_to_tell": 1}, "mean_difference": 11.9, "mean_absolute_difference_as_percent_of_the_mean_size": 38.1, "mean_absolute_difference_in_changes_between_members_as_percent_of_their_mean_size": 52.3}, "HSE06 against r²SCAN+rVV10": {"on_each_member's_sign": {"agree": 3, "disagree": 0}, "on_each_pair's_order": {"agree": 2, "disagree": 0, "too_close_to_tell": 1}, "mean_difference": -4.33, "mean_absolute_difference_as_percent_of_the_mean_size": 25.8, "mean_absolute_difference_in_changes_between_members_as_percent_of_their_mean_size": 440.9}}}]}